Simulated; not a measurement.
{"series": "The slip by 1/2[1 -1 0] on (1 1 1), in the shuffle set in zinc-blende BN, by free carriers", "what_changes": "the free carriers", "about": "These values are gathered from the members' own records, and the series may have further members that aren't given here. A pair of members is compared in the methods that have both. The methods disagree on it if two put it in opposite orders, each by more than any stated margin, and it's otherwise too close to tell if one is within that margin. Signs are counted likewise. A percentage is null where the mean size is within the margin. Agreement between methods doesn't show that they're right.", "quantities": [{"quantity": "the highest energy on the straight path, in mJ/m²", "methods_and_checks": [{"for": ["10×10²⁰ free electrons per cm³", "2×10²⁰ free electrons per cm³", "2×10²⁰ free holes per cm³", "10×10²⁰ free holes per cm³"], "about": "r²SCAN relaxed a member in the DFT code, with plane waves and PAW, and any other functional is a single point on that structure, scaled to its own volume but for HSE06 and TASK. The carriers have a uniform background of opposite charge in place of dopants, in the neutral crystal's lattice. The smearing weakens their binding, and a deep level can draw only on the carriers of this short cell. The energy of slip hasn't been checked against measurements. The effect of strain or of carriers hasn't been checked against measurements."}, {"for": ["none"], "about": "r²SCAN relaxed a member in the DFT code, with plane waves and PAW, and any other functional is a single point on that structure, scaled to its own volume but for HSE06 and TASK. The energy of slip hasn't been checked against measurements."}], "members": [{"member": "10×10²⁰ free electrons per cm³", "r2SCAN": 6804.0, "HSE06": 7121.0, "PBEsol": 6555.0, "LDA": 6788.0}, {"member": "2×10²⁰ free electrons per cm³", "r2SCAN": 7384.0, "HSE06": 7659.0, "PBEsol": 6996.0, "LDA": 7240.0}, {"member": "none", "r2SCAN": 7524.0, "HSE06": 7792.0, "PBEsol": 7115.0, "LDA": 7367.0}, {"member": "2×10²⁰ free holes per cm³", "r2SCAN": 7461.0, "HSE06": 7730.0, "PBEsol": 7064.0, "LDA": 7315.0}, {"member": "10×10²⁰ free holes per cm³", "r2SCAN": 7234.0, "HSE06": 7486.0, "PBEsol": 6885.0, "LDA": 7133.0}], "agreement": {"margin": 5.0, "all methods": {"on_each_member's_sign": {"agree": 5, "disagree": 0}, "on_each_pair's_order": {"agree": 10, "disagree": 0}}, "HSE06 against r2SCAN": {"on_each_member's_sign": {"agree": 5, "disagree": 0}, "on_each_pair's_order": {"agree": 10, "disagree": 0}, "mean_difference": 276.0, "mean_absolute_difference_as_percent_of_the_mean_size": 3.8, "mean_absolute_difference_in_changes_between_members_as_percent_of_their_mean_size": 8.2}, "PBEsol against r2SCAN": {"on_each_member's_sign": {"agree": 5, "disagree": 0}, "on_each_pair's_order": {"agree": 10, "disagree": 0}, "mean_difference": -358.0, "mean_absolute_difference_as_percent_of_the_mean_size": 4.9, "mean_absolute_difference_in_changes_between_members_as_percent_of_their_mean_size": 22.1}, "LDA against r2SCAN": {"on_each_member's_sign": {"agree": 5, "disagree": 0}, "on_each_pair's_order": {"agree": 10, "disagree": 0}, "mean_difference": -113.0, "mean_absolute_difference_as_percent_of_the_mean_size": 1.5, "mean_absolute_difference_in_changes_between_members_as_percent_of_their_mean_size": 19.6}}}, {"quantity": "the highest energy on the path that relaxes sideways, in mJ/m²", "methods_and_checks": [{"for": ["10×10²⁰ free electrons per cm³", "2×10²⁰ free electrons per cm³", "2×10²⁰ free holes per cm³", "10×10²⁰ free holes per cm³"], "about": "r²SCAN relaxed a member in the DFT code, with plane waves and PAW, and any other functional is a single point on that structure, scaled to its own volume but for HSE06 and TASK. The carriers have a uniform background of opposite charge in place of dopants, in the neutral crystal's lattice. The smearing weakens their binding, and a deep level can draw only on the carriers of this short cell. The energy of slip hasn't been checked against measurements. The effect of strain or of carriers hasn't been checked against measurements."}, {"for": ["none"], "about": "r²SCAN relaxed a member in the DFT code, with plane waves and PAW, and any other functional is a single point on that structure, scaled to its own volume but for HSE06 and TASK. The energy of slip hasn't been checked against measurements."}], "members": [{"member": "10×10²⁰ free electrons per cm³", "r2SCAN": 6389.0, "HSE06": 6677.0, "PBEsol": 6119.0, "LDA": 6315.0}, {"member": "2×10²⁰ free electrons per cm³", "r2SCAN": 6898.0, "HSE06": 7139.0, "PBEsol": 6490.0, "LDA": 6710.0}, {"member": "none", "r2SCAN": 7031.0, "HSE06": 7268.0, "PBEsol": 6608.0, "LDA": 6836.0}, {"member": "2×10²⁰ free holes per cm³", "r2SCAN": 6972.0, "HSE06": 7210.0, "PBEsol": 6562.0, "LDA": 6789.0}, {"member": "10×10²⁰ free holes per cm³", "r2SCAN": 6766.0, "HSE06": 6993.0, "PBEsol": 6402.0, "LDA": 6627.0}], "agreement": {"margin": 5.0, "all methods": {"on_each_member's_sign": {"agree": 5, "disagree": 0}, "on_each_pair's_order": {"agree": 10, "disagree": 0}}, "HSE06 against r2SCAN": {"on_each_member's_sign": {"agree": 5, "disagree": 0}, "on_each_pair's_order": {"agree": 10, "disagree": 0}, "mean_difference": 246.0, "mean_absolute_difference_as_percent_of_the_mean_size": 3.6, "mean_absolute_difference_in_changes_between_members_as_percent_of_their_mean_size": 8.5}, "PBEsol against r2SCAN": {"on_each_member's_sign": {"agree": 5, "disagree": 0}, "on_each_pair's_order": {"agree": 10, "disagree": 0}, "mean_difference": -375.0, "mean_absolute_difference_as_percent_of_the_mean_size": 5.5, "mean_absolute_difference_in_changes_between_members_as_percent_of_their_mean_size": 23.6}, "LDA against r2SCAN": {"on_each_member's_sign": {"agree": 5, "disagree": 0}, "on_each_pair's_order": {"agree": 10, "disagree": 0}, "mean_difference": -156.0, "mean_absolute_difference_as_percent_of_the_mean_size": 2.3, "mean_absolute_difference_in_changes_between_members_as_percent_of_their_mean_size": 19.5}}}]}